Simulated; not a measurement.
{"title": "Diffusion of W through TiSi, as an interstitial", "series": ["Guests in TiSi, between the sites", "W in silicides, between the sites"], "method": "Plane-wave PAW DFT in our DFT code, in a neutral periodic cell of the ideal crystal, of fixed size, at 0 K, with no zero-point energy or spin–orbit coupling. The learned potential PET-MAD-S 1.6 proposed starting structures, and gives none of the values. r²SCAN relaxed them with quicker settings: a 2×2×2 k-mesh, a smearing of 0.2 eV, coarser grids, larger cores for a host's late metals, and plane waves that fade out around 390 eV. r²SCAN's energies are single points at those structures, on a 6×6×5 mesh (interpolated from a coarser one) with that cutoff at 390 eV and a search for lower electronic and magnetic states, and are extrapolated from a smearing of 0.1 eV to none. PBEsol, RPBE and optB86b-vdW gave single points on the coarse mesh, with spin only where r²SCAN has moments and with those structures stretched to each one's own lattice, and take r²SCAN's correction for the mesh.", "search": "The potential found 34 forms and tried 130 paths between them. r²SCAN then made 46 relaxations, screened the saddles that could matter by single points, and made 39 climbing-image elastic bands, from bent starts. No saddle's vibrations were calculated. The search lets the guest push out a host atom that stays near, but adds no other defect to the ideal crystal. This is diffusion through the perfect lattice, while in a real film grain boundaries are often much faster.", "definitions": "The migration barrier is the highest saddle of the lowest path found on which the guest can travel without end, over the defect's lowest form. The highest saddle over the guest's own element is the solution energy plus the barrier. The guest comes from body-centred cubic W. A relaxation volume is by how much the defect would swell the crystal at a fixed shape (which the bulk modulus also assumes), and directions are on the conventional cell's three axes.", "known_errors": "Interstitials' barriers in compounds haven't been checked against measurements. In tests, a final mesh 1.6 times as dense moved 9 barriers by 0.01 eV on average (0.4% of their size, and 0.03 eV at most), and 21 vacancies' formation energies by 0.03 eV on average (1.4% of their size, and 0.13 eV at most). Cells of twice the size moved 14 barriers by 0.09 eV on average (3.0% of their size, and 0.39 eV at most), and 12 vacancies' formation energies by 0.07 eV on average (2.3% of their size, and 0.29 eV at most). VASP in our DFT code's place moved 7 barriers by 0.01 eV on average (0.3% of their size, and 0.02 eV at most), and 4 vacancies' formation energies by 0.01 eV on average (0.3% of their size, and 0.02 eV at most). The search can miss a lower path or form. Of 53 routes that a test searched again, twice as hard and with other potentials, 4 ended with a saddle or a resting form over 0.1 eV lower, and 2 with one that much higher, by up to 23% of the barrier. ", "doubts": ["Some of these results are doubtful; see the notes after them."], "host": {"name": "TiSi", "structure": "FeB type", "space_group": "Pnma (62)", "r²SCAN lattice constants, Å": [6.507, 3.631, 4.99], "r²SCAN bulk modulus, GPa": 155, "supercell": "96 sites, at least 11.91 Å from their images", "formation energy, eV per atom": {"r²SCAN": -0.81, "PBEsol": -0.85, "RPBE": -0.74, "optB86b-vdW": -0.77}, "r²SCAN mean Bader charges, e": {"Ti": 1.26, "Si": -1.26}, "r²SCAN chemical potentials, in eV from the pure elements'": {"Ti-rich": {"Ti": 0.0, "Si": -1.61}, "Si-rich": {"Ti": -1.61, "Si": 0.0}}}, "values": {"migration barrier, eV": {"r²SCAN": 1.2, "PBEsol": 1.04, "RPBE": 1.22, "optB86b-vdW": 1.05}, "solution energy, eV": {"r²SCAN": 5.92, "PBEsol": 5.72, "RPBE": 5.46, "optB86b-vdW": 5.64}, "highest saddle over the guest's own element, eV": {"r²SCAN": 7.12, "PBEsol": 6.76, "RPBE": 6.69, "optB86b-vdW": 6.69}, "directions": "That barrier is for travel along [0 1 0] or any equivalent.", "migration barrier in all three dimensions, eV": {"r²SCAN": 1.62, "PBEsol": 1.54, "RPBE": 1.6, "optB86b-vdW": 1.48}, "with the guest never resting on a host atom's site": {"lowest such form over the lowest of all, eV": {"r²SCAN": 0.8, "PBEsol": 0.78, "RPBE": 0.78, "optB86b-vdW": 0.74}, "migration barrier from that form, eV": {"r²SCAN": 0.4, "PBEsol": 0.33, "RPBE": 0.51, "optB86b-vdW": 0.4}}, "agreement": "r²SCAN, PBEsol, RPBE and optB86b-vdW put the migration barrier from 1.04 to 1.22 eV, a spread of 15% of r²SCAN's value."}, "rates": {"about": "Each is log₁₀ of a rate in s⁻¹, as ν exp(−E/kT) with that functional's energy. ν is 3 THz, the frequency in a sine-shaped well of the limiting hop's r²SCAN height, length and mass. That leaves out the entropy and the number of equivalent hops, which can add two or more decades, and an error of 0.1 eV is 0.75 decades at 400 °C.", "one interstitial's passages over the highest saddle": {"100 °C": {"r²SCAN": -3.7, "PBEsol": -1.5, "RPBE": -4.1, "optB86b-vdW": -1.7}, "400 °C": {"r²SCAN": 3.5, "PBEsol": 4.7, "RPBE": 3.3, "optB86b-vdW": 4.6}, "800 °C": {"r²SCAN": 6.9, "PBEsol": 7.6, "RPBE": 6.7, "optB86b-vdW": 7.5}}}, "the lowest form, in r²SCAN": {"form": "The guest is on a site of Si, 0.54 Å from its centre. An atom of Si (2.4 Å from the guest) lies off the sites, 2.29 Å from an atom of Ti.", "guest's nearest atoms' distances, Å": {"Si": [2.36, 2.53, 2.53, 2.73], "Ti": [2.52, 2.52, 2.66, 2.69]}, "guest's Bader charge, e": -0.49, "guest's Bader volume, Å³": 19.2, "guest's moment, μB": 0.0, "relaxation volume, Å³": 25.6, "atoms around the guest (x y z from it, Å)": "Si 1.66 0.00 1.68; Ti -1.39 -2.10 -0.16; Ti -1.39 2.10 -0.16; Si 1.03 -1.83 -1.41; Si 1.03 1.83 -1.41; Ti -0.30 0.00 -2.64; Ti -0.55 0.00 2.63; Si -2.56 0.00 0.95; Ti 2.86 0.00 -1.35; Ti 2.01 -2.18 1.08; Ti 2.01 2.18 1.08"}, "the highest saddle, in r²SCAN": {"on a hop in which": "an atom of Ti moves 1.96 Å and an atom of Ti moves 1.06 Å", "guest's nearest atoms' distances, Å": {"Si": [2.42, 2.55, 2.59, 2.75, 2.85, 2.89, 2.92], "Ti": [2.44, 2.89, 2.95, 3.11]}, "guest's Bader charge, e": -0.1, "guest's Bader volume, Å³": 18.1, "guest's moment, μB": 0.03, "relaxation volume, Å³": 21.0, "atoms around the guest (x y z from it, Å)": "Si -0.63 -0.06 2.33; Ti 1.54 -0.12 -1.89; Si -1.19 1.79 -1.37; Si -1.15 -1.88 -1.36; Si 2.09 1.76 -0.31; Si 2.11 -1.90 -0.28; Si 2.66 -0.06 1.13; Ti -2.01 1.78 1.08; Si -0.69 -0.05 -2.84; Ti -2.00 -1.88 1.08; Ti 1.22 1.74 2.27; Ti 1.23 -1.87 2.27; Ti -2.97 -0.06 -1.42"}, "path": {"about": "Energies here are r²SCAN's with the quicker settings, over form A, which is the lowest with the final ones. These hops can be repeated without end, and each round advances the guest by 3.63 Å along [0 1 0] on average.", "forms": {"A": {"energy, eV": 0.0, "form": "The guest is on a site of Si, 0.54 Å from its centre. An atom of Si (2.4 Å from the guest) lies off the sites, 2.29 Å from an atom of Ti."}, "B": {"energy, eV": 0.8, "form": "The guest lies off the sites, 1.95 Å from the nearest."}, "C": {"energy, eV": 0.9, "form": "The guest lies off the sites, 0.78 Å from the nearest. Empty or shared site: Ti (0.8 Å from the guest). An atom of Ti lies off the sites, 2.21 Å from the guest."}, "D": {"energy, eV": 0.76, "form": "The guest is on a site of Ti, 0.07 Å from its centre. Empty or shared site: Ti (3.3 Å from the guest). An atom of Ti (2.8 Å from the guest) lies off the sites, 1.93 Å from an atom of Ti. An atom of Ti (4.0 Å from the guest) lies off the sites, 1.93 Å from an atom of Ti."}}, "hops": [{"from": "B", "to": "C", "in which": "the guest moves 1.42 Å and an atom of Ti moves 1.42 Å", "top, eV": 1.11}, {"from": "C", "to": "D", "in which": "an atom of Ti moves 1.96 Å and an atom of Ti moves 1.06 Å", "top, eV": 1.2}, {"from": "D", "to": "C", "in which": "an atom of Ti moves 1.36 Å and an atom of Ti moves 1.02 Å", "top, eV": 1.07}, {"from": "C", "to": "B", "in which": "the guest moves 1.42 Å and an atom of Ti moves 1.42 Å", "top, eV": 1.11}]}, "notes_on_the_results": {"doubts": ["The search stopped with hops still untried that might give a lower path."]}, "run_times": ["r²SCAN relaxation of the perfect supercell, in our DFT code (96 atoms): 67 s on 16 vCPUs (AMD EPYC).", "r²SCAN single points at the full cutoff, on the fine mesh with a search for lower electronic states, and on the coarse mesh, in our DFT code, 8 runs (96 to 97 atoms): 19 to 45 s each on one H100.", "single points in PBEsol, RPBE, optB86b-vdW, in our DFT code, 2 runs (96 to 97 atoms): 13 to 61 s each on one H100.", "relaxations of a reference crystal or molecule in each functional, in our DFT code, 8 runs (1 to 8 atoms): 4 to 53 s each on 8 vCPUs (AMD EPYC).", "a search for forms and paths with the learned potential PET-MAD-S 1.6, which only proposes structures, 2 runs (97 atoms): 1,835 to 2,266 s each on 8 vCPUs (AMD EPYC, Intel Xeon).", "a stretch of the search for the lowest path, which is many r²SCAN relaxations and elastic bands, in our DFT code (97 atoms): 2,247 s on one H100."]}